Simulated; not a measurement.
{"property": "nucleation of a metal on a surface: a small cluster, flat against heaped", "metal": "In", "atoms": 2, "substrate": "Rh(111)", "series": ["In clusters on Rh(111), by the number of atoms", "Clusters of 2 atoms on Rh(111), by the metal", "Clusters of 2 In atoms, by the substrate"], "slab": "The slab was cut from the bulk crystal, and its lowest 32 atoms are held. Its cell has 64 atoms.", "method": "Plane-wave PAW DFT, with a dipole correction, a 3×3 k-mesh and 0.15 eV of Gaussian smearing, from which the energies are extrapolated to none. PBEsol (cutoff 420 eV) chose the structures. r²SCAN+rVV10 (450 eV) and RPBE (420 eV) relaxed those again wherever they give a value, with no wider search. Each of these has its own lattice constant. In the DFT code each final energy had a search for lower electronic states with collinear spins, which doesn't try every magnetic order. There is no spin–orbit, zero-point or thermal term, and no vibrations were calculated. The free atom is in each method's lowest state, which needn't be the real atom's.", "search": "The learned potentials PET-MAD-S v1.6.0 and PET-OMat-S v1.0.0 (with D3) relaxed 200 random, grown and altered starts, and any that split or came within 4.3 Å of its periodic image was dropped. PBEsol at 420 eV on a 2×2 k-mesh shifted off Γ began to relax 8 of their low structures, and went on with 5, of which 2 had the full settings. A potential also chose some of the relaxations' steps, but every structure here ends on DFT's own forces (at most 0.06 eV/Å, or 0.08 in the other relaxed methods).", "definitions": "A cluster is heaped if an atom sits on top of others, or stands over 1.2 Å above one and clearly further from the slab, so an upright one counts. Any other is called flat, and can be tilted, puckered or even three-dimensional. Either may be a saddle. One under which a bond of the slab has parted counts apart, as reacted. Reactions, alloying and defects weren't searched for. But for their difference, the energies are of the lower of flat and heaped, and a positive binding is a gain.", "known_errors": "This method missed our own marks against measurements. In r²SCAN+rVV10, dimers' binding on metals had a median error of 47% (0.09 eV; always guessing the measured median gives 34%), too strong in 6 of 14, with the right sign in 10 of 11 changes over 0.1 eV. Lone atoms' binding, nearly all on metals, had a median error of 26% (0.53 eV; always guessing the measured median gives 15%), too strong in 21 of 26, with the right sign in 48 of 62 changes over 0.1 eV. Whether the flat cluster of six is the lower gave the observed wetting in 50 of 59 pairs, and wrongly said 'wets' in 9 and 'does not wet' in 0, while guessing that metals alone are wetted gets 50. No nitride, silica or passivated face was among these. A search of twice the effort from another seed, on 25 random pairs of this sort, ended over 0.1 eV lower for 8 of 129 structures and as much higher for 1 (by at most 1.2 eV, or 11% of that one's binding against free atoms). It found 6 forms that the first hadn't, and missed 3. With a denser mesh (and a metal one layer thicker) or a wider sheet, the binding per atom of 12 clusters of four against free atoms moved by at most 0.09 eV (2%). Heaped less flat moved by at most 0.11 eV (10% of its mean size), but for one case whose new search missed the lowest heap, by 2.0 eV.", "doubts": ["Some of these results are doubtful; see the notes after them."], "energies_eV": {"binding per atom, against lone adatoms": {"PBEsol": 0.03, "r²SCAN+rVV10": 0.03, "RPBE": 0.01}, "binding of the last atom, against a lone adatom": {"PBEsol": 0.06, "r²SCAN+rVV10": 0.06, "RPBE": 0.01}, "binding per atom, against free atoms": {"PBEsol": 3.73, "r²SCAN+rVV10": 3.76, "RPBE": 2.88}}, "agreement_on_the_sign": {"binding per atom, against lone adatoms": "too close to tell, as a value is within 0.04 eV of zero"}, "forms_not_found": {"heaped": "Of the heaped structures that PBEsol followed, 2 became flat."}, "structures_in_PBEsol": {"surface_cell_ang": [[10.69, 0.0], [5.35, 9.26]], "flat": {"shape": "a line", "raised_atoms": 0, "distances_between_neighbours_ang": [3.22], "each_atom's_nearest_in_the_slab_ang": ["Rh 2.70, Rh 2.71, Rh 2.74", "Rh 2.70, Rh 2.70, Rh 2.74"], "heights_over_the_clean_slab's_highest_atom_but_H_ang": [2.25, 2.23], "largest_move_of_a_slab_atom_but_H_ang": 0.05, "bader_charge_e": 0.83, "atoms'_Hirshfeld_moments_muB": [0.0, 0.0], "moment_of_the_cell_muB": 0.0, "work_function_eV": 4.63, "binding_within_the_cluster_lifted_off_and_frozen_eV": 1.47, "binding_of_that_frozen_cluster_to_the_slab_eV": 6.0, "distance_to_its_periodic_image_ang": 8.1, "atoms_from_its_middle_ang": ["In 1.39 0.81 0.01", "In -1.39 -0.81 -0.01"], "nearest_slab_atoms_ang": ["Rh -1.34 -2.37 -2.22", "Rh -2.71 0.01 -2.21", "Rh 1.34 2.34 -2.21", "Rh 2.70 -0.02 -2.21", "Rh 0.01 0.00 -2.22"]}}, "lone_adatom": {"binding_against_the_free_atom_eV": {"PBEsol": 3.7, "r²SCAN+rVV10": 3.73, "RPBE": 2.87}, "in_PBEsol": {"each_atom's_nearest_in_the_slab_ang": ["Rh 2.70, Rh 2.70, Rh 2.70"], "heights_over_the_clean_slab's_highest_atom_but_H_ang": [2.2], "largest_move_of_a_slab_atom_but_H_ang": 0.06, "bader_charge_e": 0.48, "atoms'_Hirshfeld_moments_muB": [0.0], "moment_of_the_cell_muB": 0.0, "work_function_eV": 4.81}}, "free_atom's_unpaired_electrons": {"PBEsol": 1.0, "r²SCAN+rVV10": 1.0, "RPBE": 1.0}, "clean_slab_in_PBEsol": {"work_function_eV": 5.29}, "notes_on_the_results": {"doubts": ["The clean slab is magnetic in r²SCAN+rVV10, which may be an artefact, and the energies there include whatever of that magnetism the metal quenches."]}, "run_times": ["search for a cluster's structures on the learned potential PET-MAD-S v1.6.0, 2 runs (65 to 66 atoms): 167 to 275 s each on 8 vCPUs (AMD EPYC, Intel Xeon).", "search for a cluster's structures on the learned potential PET-OMat-S v1.0.0, 2 runs (65 to 66 atoms): 58 to 161 s each on 8 vCPUs (AMD EPYC, Intel Xeon).", "PBEsol points of a first look at a cluster (first steps chosen on PET-MAD-S v1.6.0, corrected to them), in the DFT code, 5 runs (65 to 66 atoms): 16 to 23 s each on one H100.", "PBEsol points of a first look at a cluster (first steps chosen on PET-OMat-S v1.0.0, corrected to them), in the DFT code, 7 runs (65 to 66 atoms): 15 to 28 s each on one H100.", "PBEsol points that relax a cluster (first steps chosen on PET-OMat-S v1.0.0, corrected to them), in the DFT code, 2 runs (66 atoms): 22 to 23 s each on one H100.", "PBEsol points that relax a cluster, with the search for lower states (first steps chosen on PET-OMat-S v1.0.0, corrected to them), in the DFT code (66 atoms): 30 s on one H100.", "PBEsol points that relax a cluster, with the search for lower states (first steps chosen on PET-MAD-S v1.6.0, corrected to them), in the DFT code, 3 runs (65 to 66 atoms): 31 to 38 s each on one H100.", "r²SCAN+rVV10 points that relax a cluster, with the search for lower states (first steps chosen on PET-OMat-S v1.0.0, corrected to them), in the DFT code (66 atoms): 46 s on one H100.", "RPBE points that relax a cluster, with the search for lower states (first steps chosen on PET-OMat-S v1.0.0, corrected to them), in the DFT code (66 atoms): 32 s on one H100.", "PBEsol single points of a cluster lifted off its slab, with the search for lower states, in the DFT code (2 atoms): 14 s on one H100.", "r²SCAN+rVV10 relaxation of a bulk metal in the DFT code (1 atoms): 9 s on 8 vCPUs (AMD EPYC).", "r²SCAN+rVV10 relaxation of a clean slab (64 atoms): 2,355 s on 16 vCPUs (Intel Xeon).", "PBEsol relaxation of a bulk metal in the DFT code (1 atoms): 8 s on 8 vCPUs (AMD EPYC).", "PBEsol relaxation of a clean slab, 2 runs (64 atoms): 54 to 600 s each on 16 vCPUs (AMD EPYC, Intel Xeon).", "test of whether clusters break a slab's bonds, on the learned potential PET-MAD-S v1.6.0 (68 atoms): 105 s on 4 vCPUs (AMD EPYC).", "test of whether clusters break a slab's bonds, on the learned potential PET-OMat-S v1.0.0 (68 atoms): 67 s on 4 vCPUs (AMD EPYC).", "r²SCAN+rVV10 points that relax a cluster, with the search for lower states (first steps chosen on PET-MAD-S v1.6.0, corrected to them), in the DFT code (65 atoms): 33 s on one H100.", "RPBE relaxation of a bulk metal in the DFT code (1 atoms): 8 s on 8 vCPUs (AMD EPYC).", "RPBE relaxation of a clean slab, 2 runs (64 atoms): 99 to 563 s each on 16 vCPUs (Intel Xeon).", "RPBE points that relax a cluster, with the search for lower states (first steps chosen on PET-MAD-S v1.6.0, corrected to them), in the DFT code (65 atoms): 28 s on one H100.", "PBEsol single point of a clean slab, with the search for lower states, in the DFT code (64 atoms): 215 s on 16 vCPUs (AMD EPYC).", "PBEsol states of a free atom in the DFT code (1 atoms): 49 s on 8 vCPUs (AMD EPYC).", "r²SCAN+rVV10 single point of a clean slab, with the search for lower states, in the DFT code (64 atoms): 660 s on 16 vCPUs (Intel Xeon).", "r²SCAN+rVV10 states of a free atom in the DFT code (1 atoms): 169 s on 8 vCPUs (AMD EPYC).", "RPBE single point of a clean slab, with the search for lower states, in the DFT code (64 atoms): 934 s on 16 vCPUs (Intel Xeon).", "RPBE states of a free atom in the DFT code (1 atoms): 86 s on 8 vCPUs (AMD EPYC)."]}